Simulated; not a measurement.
{"series": "Light impurities in Mo₂C, at C vacancies", "what_changes": "the guest", "about": "These values are gathered from the members' own records, and the series may have further members that aren't given here. A pair of members is compared in the methods that have both. The methods disagree on it if two put it in opposite orders, each by more than any stated margin, and it's otherwise too close to tell if one is within that margin. Signs are counted likewise. A percentage is null where the mean size is within the margin. Agreement between methods doesn't show that they're right.", "quantities": [{"quantity": "the static solution energy from the guest's element, with the removed atom going to its own pure element, in eV", "methods_and_checks": ["Calculated in VASP, in an ideal crystal, at r²SCAN's structures, which began from learned potentials' searches. The other methods are single points. We found no sound measurement for this sort of guest and host, so these values are unchecked."], "members": [{"member": "H", "note": "The guest's element is taken as H₂ gas.", "r²SCAN": 0.57, "r²SCAN+rVV10": 0.54, "PBEsol": 0.41, "RPBE": 0.68}, {"member": "He", "note": "The guest's element is taken as He gas.", "r²SCAN": 5.0, "r²SCAN+rVV10": 5.01, "PBEsol": 4.88, "RPBE": 5.12}, {"member": "B", "note": "The guest's element is taken as α-rhombohedral B.", "r²SCAN": -0.04, "r²SCAN+rVV10": -0.02, "PBEsol": 0.05, "RPBE": -0.04}, {"member": "N", "note": "The guest's element is taken as N₂ gas. This crystal has empty places, and in the lowest interstitial at least one of its atoms has left its own site, which may take a high barrier. By the quicker settings, the guest in the undisturbed crystal lies about 0.1 eV higher, and would have a higher solution energy, a stronger binding to vacancies and perhaps a lower barrier, by up to that much. Its own record lists a doubt.", "r²SCAN": -0.4, "r²SCAN+rVV10": -0.54, "PBEsol": -0.65, "RPBE": 0.07}, {"member": "O", "note": "The guest's element is taken as O₂ gas. This crystal has empty places, and in the lowest interstitial at least one of its atoms has left its own site, which may take a high barrier. The values assume that such an atom stays near, though it may go off altogether and leave the guest with a vacancy. By the quicker settings, the guest in the undisturbed crystal lies about 0.1 eV higher, and would have a higher solution energy, a stronger binding to vacancies and perhaps a lower barrier, by up to that much. Its own record lists a doubt.", "r²SCAN": -0.78, "r²SCAN+rVV10": -0.88, "PBEsol": -0.75, "RPBE": -0.16}, {"member": "F", "note": "The guest's element is taken as F₂ gas.", "r²SCAN": 0.6, "r²SCAN+rVV10": 0.57, "PBEsol": 1.13, "RPBE": 1.36}, {"member": "P", "note": "The guest's element is taken as P₂ gas, which is not its standard state. This crystal has empty places, and in the lowest interstitial at least one of its atoms has left its own site, which may take a high barrier. By the quicker settings, the guest in the undisturbed crystal lies about 0.3 eV higher, and would have a higher solution energy, a stronger binding to vacancies and perhaps a lower barrier, by up to that much. Its own record lists a doubt.", "r²SCAN": 0.72, "r²SCAN+rVV10": 0.6, "PBEsol": 0.6, "RPBE": 1.03}, {"member": "S", "note": "The guest's element is taken as S₂ gas, which is not its standard state. This crystal has empty places, and in the lowest interstitial at least one of its atoms has left its own site, which may take a high barrier. The values assume that such an atom stays near, though it may go off altogether and leave the guest with a vacancy. By the quicker settings, the guest in the undisturbed crystal lies about 0.4 eV higher, and would have a higher solution energy, a stronger binding to vacancies and perhaps a lower barrier, by up to that much. Its own record lists a doubt.", "r²SCAN": 1.33, "r²SCAN+rVV10": 1.19, "PBEsol": 1.02, "RPBE": 1.62}, {"member": "Cl", "note": "The guest's element is taken as Cl₂ gas. This crystal has empty places, and in the lowest interstitial at least one of its atoms has left its own site, which may take a high barrier. The values assume that such an atom stays near, though it may go off altogether and leave the guest with a vacancy. By the quicker settings, the guest in the undisturbed crystal lies about 0.4 eV higher, and would have a higher solution energy, a stronger binding to vacancies and perhaps a lower barrier, by up to that much. Its own record lists a doubt.", "r²SCAN": 4.43, "r²SCAN+rVV10": 4.3, "PBEsol": 4.21, "RPBE": 4.81}, {"member": "Br", "note": "The guest's element is taken as Br₂ gas, which is not its standard state. This crystal has empty places, and in the lowest interstitial at least one of its atoms has left its own site, which may take a high barrier. The values assume that such an atom stays near, though it may go off altogether and leave the guest with a vacancy. By the quicker settings, the guest in the undisturbed crystal lies about 0.7 eV higher, and would have a higher solution energy, a stronger binding to vacancies and perhaps a lower barrier, by up to that much. Its own record lists a doubt.", "r²SCAN": 6.46, "r²SCAN+rVV10": 6.35, "PBEsol": 6.22, "RPBE": 6.72}, {"member": "I", "note": "The guest's element is taken as I₂ gas, which is not its standard state. This crystal has empty places, and in the lowest interstitial at least one of its atoms has left its own site, which may take a high barrier. The values assume that such an atom stays near, though it may go off altogether and leave the guest with a vacancy. By the quicker settings, the guest in the undisturbed crystal lies about 1.3 eV higher, and would have a higher solution energy, a stronger binding to vacancies and perhaps a lower barrier, by up to that much. That vacancy isn't a plain one: with the guest a host atom leaves its site. Its own record lists a doubt.", "r²SCAN": 8.52, "r²SCAN+rVV10": 8.34, "PBEsol": 8.14, "RPBE": 8.66}], "agreement": {"margin": 0.03, "all methods": {"on_each_member's_sign": {"agree": 9, "disagree": 2}, "on_each_pair's_order": {"agree": 51, "disagree": 3, "too_close_to_tell": 1}}, "r²SCAN+rVV10 against r²SCAN": {"on_each_member's_sign": {"agree": 10, "disagree": 0, "too_close_to_tell": 1}, "on_each_pair's_order": {"agree": 53, "disagree": 0, "too_close_to_tell": 2}, "mean_difference": -0.0864, "mean_absolute_difference_as_percent_of_the_mean_size": 3.5, "mean_absolute_difference_in_changes_between_members_as_percent_of_their_mean_size": 2.2}, "PBEsol against r²SCAN": {"on_each_member's_sign": {"agree": 10, "disagree": 1}, "on_each_pair's_order": {"agree": 52, "disagree": 2, "too_close_to_tell": 1}, "mean_difference": -0.105, "mean_absolute_difference_as_percent_of_the_mean_size": 8.5, "mean_absolute_difference_in_changes_between_members_as_percent_of_their_mean_size": 7.5}, "RPBE against r²SCAN": {"on_each_member's_sign": {"agree": 10, "disagree": 1}, "on_each_pair's_order": {"agree": 52, "disagree": 2, "too_close_to_tell": 1}, "mean_difference": 0.315, "mean_absolute_difference_as_percent_of_the_mean_size": 12.0, "mean_absolute_difference_in_changes_between_members_as_percent_of_their_mean_size": 7.6}}}, {"quantity": "the static binding energy of an interstitial guest to the vacancy, positive where they attract, in eV", "methods_and_checks": ["Calculated in VASP, in an ideal crystal, at r²SCAN's structures, which began from learned potentials' searches. The other methods are single points. We found no sound measurement for this sort of guest and host, so these values are unchecked."], "members": [{"member": "H", "r²SCAN": 0.65, "r²SCAN+rVV10": 0.65, "PBEsol": 0.62, "RPBE": 0.6}, {"member": "He", "r²SCAN": 0.24, "r²SCAN+rVV10": 0.24, "PBEsol": 0.4, "RPBE": 0.26}, {"member": "B", "r²SCAN": 1.75, "r²SCAN+rVV10": 1.75, "PBEsol": 1.69, "RPBE": 1.68}, {"member": "N", "note": "This crystal has empty places, and in the lowest interstitial at least one of its atoms has left its own site, which may take a high barrier. By the quicker settings, the guest in the undisturbed crystal lies about 0.1 eV higher, and would have a higher solution energy, a stronger binding to vacancies and perhaps a lower barrier, by up to that much. Its own record lists a doubt.", "r²SCAN": 2.05, "r²SCAN+rVV10": 2.06, "PBEsol": 2.06, "RPBE": 1.99}, {"member": "O", "note": "This crystal has empty places, and in the lowest interstitial at least one of its atoms has left its own site, which may take a high barrier. The values assume that such an atom stays near, though it may go off altogether and leave the guest with a vacancy. By the quicker settings, the guest in the undisturbed crystal lies about 0.1 eV higher, and would have a higher solution energy, a stronger binding to vacancies and perhaps a lower barrier, by up to that much. Its own record lists a doubt.", "r²SCAN": 1.32, "r²SCAN+rVV10": 1.36, "PBEsol": 1.45, "RPBE": 1.26}, {"member": "F", "r²SCAN": 0.72, "r²SCAN+rVV10": 0.73, "PBEsol": 0.78, "RPBE": 0.72}, {"member": "P", "note": "This crystal has empty places, and in the lowest interstitial at least one of its atoms has left its own site, which may take a high barrier. By the quicker settings, the guest in the undisturbed crystal lies about 0.3 eV higher, and would have a higher solution energy, a stronger binding to vacancies and perhaps a lower barrier, by up to that much. Its own record lists a doubt.", "r²SCAN": 2.0, "r²SCAN+rVV10": 2.0, "PBEsol": 1.99, "RPBE": 1.95}, {"member": "S", "note": "This crystal has empty places, and in the lowest interstitial at least one of its atoms has left its own site, which may take a high barrier. The values assume that such an atom stays near, though it may go off altogether and leave the guest with a vacancy. By the quicker settings, the guest in the undisturbed crystal lies about 0.4 eV higher, and would have a higher solution energy, a stronger binding to vacancies and perhaps a lower barrier, by up to that much. Its own record lists a doubt.", "r²SCAN": 2.04, "r²SCAN+rVV10": 2.04, "PBEsol": 2.04, "RPBE": 1.98}, {"member": "Cl", "note": "This crystal has empty places, and in the lowest interstitial at least one of its atoms has left its own site, which may take a high barrier. The values assume that such an atom stays near, though it may go off altogether and leave the guest with a vacancy. By the quicker settings, the guest in the undisturbed crystal lies about 0.4 eV higher, and would have a higher solution energy, a stronger binding to vacancies and perhaps a lower barrier, by up to that much. Its own record lists a doubt.", "r²SCAN": 1.46, "r²SCAN+rVV10": 1.45, "PBEsol": 1.61, "RPBE": 1.49}, {"member": "Br", "note": "This crystal has empty places, and in the lowest interstitial at least one of its atoms has left its own site, which may take a high barrier. The values assume that such an atom stays near, though it may go off altogether and leave the guest with a vacancy. By the quicker settings, the guest in the undisturbed crystal lies about 0.7 eV higher, and would have a higher solution energy, a stronger binding to vacancies and perhaps a lower barrier, by up to that much. Its own record lists a doubt.", "r²SCAN": 1.3, "r²SCAN+rVV10": 1.27, "PBEsol": 1.34, "RPBE": 1.31}, {"member": "I", "note": "This crystal has empty places, and in the lowest interstitial at least one of its atoms has left its own site, which may take a high barrier. The values assume that such an atom stays near, though it may go off altogether and leave the guest with a vacancy. By the quicker settings, the guest in the undisturbed crystal lies about 1.3 eV higher, and would have a higher solution energy, a stronger binding to vacancies and perhaps a lower barrier, by up to that much. That vacancy isn't a plain one: with the guest a host atom leaves its site. Its own record lists a doubt.", "r²SCAN": 1.41, "r²SCAN+rVV10": 1.41, "PBEsol": 1.42, "RPBE": 1.38}], "agreement": {"margin": 0.03, "all methods": {"on_each_member's_sign": {"agree": 11, "disagree": 0}, "on_each_pair's_order": {"agree": 51, "disagree": 1, "too_close_to_tell": 3}}, "r²SCAN+rVV10 against r²SCAN": {"on_each_member's_sign": {"agree": 11, "disagree": 0}, "on_each_pair's_order": {"agree": 53, "disagree": 0, "too_close_to_tell": 2}, "mean_difference": 0.00182, "mean_absolute_difference_as_percent_of_the_mean_size": 0.7, "mean_absolute_difference_in_changes_between_members_as_percent_of_their_mean_size": 2.4}, "PBEsol against r²SCAN": {"on_each_member's_sign": {"agree": 11, "disagree": 0}, "on_each_pair's_order": {"agree": 52, "disagree": 0, "too_close_to_tell": 3}, "mean_difference": 0.0418, "mean_absolute_difference_as_percent_of_the_mean_size": 4.4, "mean_absolute_difference_in_changes_between_members_as_percent_of_their_mean_size": 12.3}, "RPBE against r²SCAN": {"on_each_member's_sign": {"agree": 11, "disagree": 0}, "on_each_pair's_order": {"agree": 52, "disagree": 0, "too_close_to_tell": 3}, "mean_difference": -0.0291, "mean_absolute_difference_as_percent_of_the_mean_size": 2.9, "mean_absolute_difference_in_changes_between_members_as_percent_of_their_mean_size": 6.0}}}]}